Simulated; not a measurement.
{"formula": "RaNb2Xe5F22", "space_group": "Fmmm", "property": "Bader charges", "method": {"name": "r²SCAN, with Bader's analysis of the density", "program": "our DFT code", "known_error": "In our tests on over 100 crystals, our DFT code's and VASP's mean charges of an element differed by 0.01 e in the median, and by about 0.3 e at most, in perchlorates, where our DFT code's match a calculation with all the electrons."}, "notes": ["Sites are numbered by element in the order of the structure's list, and are given only where an element's atoms differ by 0.05 e or more.", "A Bader charge is not an oxidation state: in a salt it's usually smaller, and in an alloy it also counts how the atoms share the space.", "Our own script averages the atoms' charges, and gives any maximum of the density on a bond between two like atoms of a non-metal or metalloid to those atoms.", "The values leave out spin–orbit coupling.", "The remaining notes are on the crystal's structure and ground state.", "Nearly all the compounds of Ra from which the hull is built are copies of like elements' compounds, so a missing competing phase is likelier than usual.", "The gap of a halide in r²SCAN is typically 25 to 35% too narrow, by our tests.", "With spin–orbit coupling a gap in r²SCAN is usually too narrow, so it needn't be nearer the real one than the gap without."], "values": {"mean_charges_e": {"Ra": 1.85, "Nb": 3.16, "Xe": 1.26, "F": -0.66}, "charges_of_unlike_sites_e": {"F1": -0.61, "F2": -0.62, "F3": -0.7, "F4": -0.62, "F5": -0.68}, "mean_basin_volumes_Å3": {"Ra": 26.2, "Nb": 8.5, "Xe": 34.5, "F": 16.4}}, "structure": {"cell": {"a": 12.468, "b": 13.837, "c": 13.872}, "sites": [["Ra", "4a", 0, 0, 0], ["Nb", "8d", 0.25, 0, 0.25], ["Xe", "4b", 0, 0, 0.5], ["Xe", "8c", 0, 0.25, 0.25], ["Xe", "8e", 0.25, 0.25, 0], ["F", "8h", 0, 0.355, 0], ["F", "16m", 0, 0.1798, 0.1226], ["F", "16n", 0.1244, 0, 0.1706], ["F", "16o", 0.1869, 0.1161, 0], ["F", "32p", 0.1863, 0.0972, 0.328]], "relaxed_in": "r²SCAN", "starting_structure": "a guess, made by putting other elements into another crystal's structure, with its cell estimated from like compounds, by learned potentials and a fit to DFT's volumes"}, "ground_state": {"method": "r²SCAN", "program": "our DFT code", "energy_above_hull_meV_per_atom": 0, "magnetic_order": "none"}, "notes_on_the_results": {"notes": ["The basins leave out 3% of the cell, where the density is under 0.001 electrons per bohr³."]}, "run_times": {"this_property": ["Our DFT code, r²SCAN single point with Bader charges (30 atoms, 4×4×4 k-mesh): 29 s on 16 vCPUs (Intel Xeon)."]}}